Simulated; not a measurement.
{"series": "Adsorption of compounds of Ga on Ru(0001), with a quarter layer of O in hcp hollows (2×2)", "what_changes": "the ligands", "about": "These values are gathered from the members' own records, and the series may have further members that aren't given here. A pair of members is compared in the methods that have both. The methods disagree on it if two put it in opposite orders, each by more than any stated margin, and it's otherwise too close to tell if one is within that margin. Signs are counted likewise. A percentage is null where the mean size is within the margin. Agreement between methods doesn't show that they're right.", "quantities": [{"quantity": "adsorption energy, in eV", "methods_and_checks": ["Plane-wave PAW DFT, with one adsorbate in a periodic slab's cell. A learned potential proposed the poses, r²SCAN+rVV10 relaxed the best, and the other functionals took its lowest structure, which they relaxed again on metals and left as it was elsewhere, so another form may be lower in them. Each value is for the lowest structure found in which the adsorbate stays whole, counted from the clean slab and the free adsorbate, and is negative for binding. A member that reacted in every start, or in effect in its lowest structure, is missing. Reactions weren't searched for and no barrier was calculated, so a member with no remark on a lower product may be only metastable too. Members can also differ in their cell, as each one's coverage shows, and unlike surfaces in their slab's thickness and in how fully they're ended."], "members": [{"member": "GaCl3", "note": "1.0 per nm²; Cl bonded to the surface's Ru at 2.48 Å; counted from the monomer, though its vapour can be largely dimers; the search also met a lower product of a reaction, at -2.76 eV in r²SCAN+rVV10; its class is unchecked against measurements", "r²SCAN+rVV10": -2.11, "rev-vdW-DF2": -1.74, "vdW-DF2": -1.49}, {"member": "GaMe3", "note": "1.0 per nm²; H bonded to the surface's Ru at 2.00 Å; the search also met a lower product of a reaction, at -2.36 eV in r²SCAN+rVV10; its class is unchecked against measurements", "r²SCAN+rVV10": -1.27, "rev-vdW-DF2": -0.99, "vdW-DF2": -0.79}, {"member": "GaEt3", "note": "1.0 per nm²; Ga bonded to the surface's O at 2.06 Å; the search also met a lower product of a reaction, at -2.53 eV in r²SCAN+rVV10; its class is unchecked against measurements", "r²SCAN+rVV10": -2.08, "rev-vdW-DF2": -1.64, "vdW-DF2": -1.26}], "agreement": {"margin": 0.05, "all methods": {"on_each_member's_sign": {"agree": 3, "disagree": 0}, "on_each_pair's_order": {"agree": 2, "disagree": 0, "too_close_to_tell": 1}}, "rev-vdW-DF2 against r²SCAN+rVV10": {"on_each_member's_sign": {"agree": 3, "disagree": 0}, "on_each_pair's_order": {"agree": 2, "disagree": 0, "too_close_to_tell": 1}, "mean_difference": 0.363, "mean_absolute_difference_as_percent_of_the_mean_size": 20.0, "mean_absolute_difference_in_changes_between_members_as_percent_of_their_mean_size": 19.0}, "vdW-DF2 against r²SCAN+rVV10": {"on_each_member's_sign": {"agree": 3, "disagree": 0}, "on_each_pair's_order": {"agree": 2, "disagree": 0, "too_close_to_tell": 1}, "mean_difference": 0.64, "mean_absolute_difference_as_percent_of_the_mean_size": 35.2, "mean_absolute_difference_in_changes_between_members_as_percent_of_their_mean_size": 40.5}}}]}